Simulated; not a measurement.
{"formula": "KIn(CO3)2", "space_group": "R-3", "property": "effective masses", "method": {"name": "r²SCAN without spin–orbit coupling or phonons, as the bare bands' conductivity masses, averaged over each edge's carriers at 300 K", "program": "The DFT code and BoltzTraP2 26.3.1", "known_error": "We have no test on bands as narrow as its holes', whose masses depend strongly on the functional, and whose real carriers often hop as small polarons, while in our tests the electrons' masses of 12 semiconductors were 8% off HSE06's."}, "notes": ["A carrier's mass is the harmonic mean over directions.", "The distance to the next band is the least at one k-point, among the states within 0.1 eV of the edge.", "Values are capped at 50 mₑ. A heavier mass is only rough, and the interpolation's noise can make it far too light.", "Coordinates of k are in the reciprocal axes of the conventional cell.", "The remaining notes are on the crystal's structure and ground state.", "The gap in r²SCAN is typically 20 to 30% too narrow, by our tests."], "structure": {"cell": {"a": 4.963, "c": 18.552}, "sites": [["K", "3a", 0, 0, 0], ["In", "3b", 0, 0, 0.5], ["C", "6c", 0, 0, 0.2317], ["O", "18f", 0.0328, 0.2737, 0.2334]], "relaxed_in": "r²SCAN", "starting_structure": "a guess, made by putting other elements into another crystal's structure, and relaxing or resizing it with learned potentials"}, "values": {"electron_mass_mₑ": 0.96, "electron_masses_by_direction_mₑ": {"in the ab plane": 0.64, "along c": "over 50"}, "electron_density_of_states_mass_mₑ": 2.0, "effective_density_of_conduction_states_at_300_K_per_cm3": 7.2e+19, "conduction_bottom_at": "Γ", "distance_to_the_next_conduction_band_eV": 1.57, "hole_mass_mₑ": 5.6, "hole_masses_by_direction_mₑ": {"in the ab plane": 3.9, "along c": 43}, "hole_density_of_states_mass_mₑ": 15, "effective_density_of_valence_states_at_300_K_per_cm3": 1.4e+21, "valence_top_at": "zone-boundary point k = (0.5, 0, 0.5)", "distance_to_the_next_valence_band_eV": 0.02}, "ground_state": {"method": "r²SCAN", "program": "dft", "energy_above_hull_meV_per_atom": 0, "magnetic_order": "none"}, "notes_on_the_results": {"notes": ["Electrons, whose edge lies at Γ: 0.64 mₑ in the ab plane and 86 along c, with a harmonic mean of 0.96. Their density-of-states mass, with all bands and valleys, is 2.03 mₑ. At the edge's own wavevector, the next band lies 1.70 eV higher. Among the states within 0.1 eV of the edge, that vertical distance falls to about 1.57 eV."]}, "run_times": {"this_property": ["r²SCAN single point with band energies (10 atoms, 81 k-points, bands at 86 k-points): 10 s on 4 vCPUs (Intel Xeon).", "r²SCAN single point with band energies, 4 runs (10 atoms, 81 k-points): from 10 s (bands at 320 k-points) to 19 s (bands at 257 k-points) on 16 vCPUs (Intel Xeon), summing to 53 s.", "BoltzTraP2, band interpolation and Boltzmann transport (10 atoms, 3 bands, 603 irreducible k-points): 7 s on 4 vCPUs (AMD EPYC).", "Together these used 15 vCPU-minutes."]}}